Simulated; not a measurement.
{"series": "Adsorption of the radicals CH3, NH2, OH and F on fluorinated β-Ga₂O₃(010), with 2.9 terminal F and 8.7 bridging F per nm²", "what_changes": "the element", "about": "These values are gathered from the members' own records, and the series may have further members that aren't given here. A pair of members is compared in the methods that have both. The methods disagree on it if two put it in opposite orders, each by more than any stated margin, and it's otherwise too close to tell if one is within that margin. Signs are counted likewise. A percentage is null where the mean size is within the margin. Agreement between methods doesn't show that they're right.", "quantities": [{"quantity": "adsorption energy, in eV", "methods_and_checks": ["Plane-wave PAW DFT, with one adsorbate in a periodic slab's cell. A learned potential proposed the poses, r²SCAN+rVV10 relaxed the best, and the other functionals took its lowest structure, which they relaxed again on metals and left as it was elsewhere, so another form may be lower in them. Each value is for the lowest structure found in which the adsorbate stays whole, counted from the clean slab and the free adsorbate, and is negative for binding. A member that reacted in every start, or in effect in its lowest structure, is missing. Reactions weren't searched for and no barrier was calculated, so a member with no remark on a lower product may be only metastable too. Members can also differ in their cell, as each one's coverage shows, and unlike surfaces in their slab's thickness and in how fully they're ended."], "members": [{"member": "NH2", "note": "0.7 per nm²; N bonded to the surface's Ga at 1.96 Å, hydrogen-bonded; counted from a metastable form of the clean slab; its class is unchecked against measurements", "r²SCAN+rVV10": -1.82, "rev-vdW-DF2": -1.63, "RPBE-D3": -1.42, "HSE06-D3": -1.73, "ωB97M-V": -1.72}, {"member": "OH", "note": "0.7 per nm²; O bonded to the surface's Ga at 1.98 Å, hydrogen-bonded; counted from a metastable form of the clean slab; its class is unchecked against measurements", "r²SCAN+rVV10": -1.47, "rev-vdW-DF2": -1.35, "RPBE-D3": -1.09, "HSE06-D3": -1.27, "ωB97M-V": -1.28}, {"member": "F", "note": "0.7 per nm²; F bonded to the surface's Ga at 1.91 Å, with 1 Ga–F bond of the slab opened, reaching below the outermost atoms; counted from a metastable form of the clean slab; its class is unchecked against measurements", "r²SCAN+rVV10": -1.66, "rev-vdW-DF2": -1.69, "RPBE-D3": -1.38, "HSE06-D3": -1.27, "ωB97M-V": -1.25}], "agreement": {"margin": 0.05, "all methods": {"on_each_member's_sign": {"agree": 3, "disagree": 0}, "on_each_pair's_order": {"agree": 1, "disagree": 1, "too_close_to_tell": 1}}, "rev-vdW-DF2 against r²SCAN+rVV10": {"on_each_member's_sign": {"agree": 3, "disagree": 0}, "on_each_pair's_order": {"agree": 2, "disagree": 1}, "mean_difference": 0.0933, "mean_absolute_difference_as_percent_of_the_mean_size": 6.9, "mean_absolute_difference_in_changes_between_members_as_percent_of_their_mean_size": 62.9}, "RPBE-D3 against r²SCAN+rVV10": {"on_each_member's_sign": {"agree": 3, "disagree": 0}, "on_each_pair's_order": {"agree": 2, "disagree": 0, "too_close_to_tell": 1}, "mean_difference": 0.353, "mean_absolute_difference_as_percent_of_the_mean_size": 21.4, "mean_absolute_difference_in_changes_between_members_as_percent_of_their_mean_size": 34.3}, "HSE06-D3 against r²SCAN+rVV10": {"on_each_member's_sign": {"agree": 3, "disagree": 0}, "on_each_pair's_order": {"agree": 2, "disagree": 0, "too_close_to_tell": 1}, "mean_difference": 0.227, "mean_absolute_difference_as_percent_of_the_mean_size": 13.7, "mean_absolute_difference_in_changes_between_members_as_percent_of_their_mean_size": 85.7}, "ωB97M-V against r²SCAN+rVV10": {"on_each_member's_sign": {"agree": 3, "disagree": 0}, "on_each_pair's_order": {"agree": 2, "disagree": 0, "too_close_to_tell": 1}, "mean_difference": 0.233, "mean_absolute_difference_as_percent_of_the_mean_size": 14.1, "mean_absolute_difference_in_changes_between_members_as_percent_of_their_mean_size": 88.6}}}]}